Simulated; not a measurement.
{"reaction": "Pt(MeCp)(CH3)3 + Al(N(CH3)2)3 → Pt(N(CH3)2)(MeCp)(CH3)2 + Al(N(CH3)2)2(CH3)", "what": "Exchange of ligands in the gas: CH3 on Pt changes places with N(CH3)2 on the Al of Al(N(CH3)2)3.", "abbreviations": {"MeCp": "methylcyclopentadienyl, C6H7"}, "about": "One reaction of two uncharged molecules in the gas. The first is a precursor for atomic layer or chemical vapour deposition, a fragment of one or the product of its earlier exchanges, and the other a co-reactant, etchant, by-product or radical that it may meet. Such reactions run where doses overlap, and are only analogues of those on a surface. The reaction was listed by rule, so the same pair may react faster in another way, and its molecules may never have been made. Each is taken as a monomer, though some, such as BH3 and many of Al's, dimerise. Formulas show which atoms are joined, and no multiple bonds.", "method": {"program": "PySCF 2.15.1, in Gaussian basis sets with density fitting. Elements beyond Kr have scalar-relativistic core potentials, and lighter ones no relativity.", "search": "The learned potential OrbMol-v2 searched each molecule's shapes, conformers and spins. It sought the path from random guesses with the bonds half made, and by drawing the free molecules together, and followed each saddle down on both sides. Isomers of one complex are taken to interconvert freely.", "structures": "The lowest few forms of each molecule and the lowest path's saddles were relaxed in ωB97X-D3(BJ), in def2-TZVP with def2-SVP on C and H. So were that path's intermediates, and the reactants' complex and the deepest one where the potential binds them by over 34 kJ/mol, in one whole spin. That functional also gave the harmonic vibrations (by finite differences), the dipoles, the Mayer bond orders and the Hirshfeld charges, whose free atoms are spherical, spin-restricted Hartree–Fock ones.", "energies": "Single points on those structures in def2-TZVPD, with no counterpoise correction. ωB97M-V is the main method, and each molecule has the spin that is lowest in it. Open shells are unrestricted, and so is a singlet saddle, pair's complex or molecule with a partly filled d shell, where ωB97X-D3(BJ) finds that lower. Those states were tested for stability only in that functional, from which the others start. The d⁰ molecules of Cr, Ru and Os were tested too, unless a doubt says otherwise, but are taken as open shells only where all four functionals prefer that by 8 kJ/mol or more, since exact exchange favours it. Other singlet molecules are restricted and untested. r²SCAN has no exact exchange, and usually puts barriers too low. Spin–orbit coupling is left out, but for the levels of free O, OH and halogen atoms, which are from separate first-order PBE0 runs in our DFT code.", "thermal_terms": "Ideal gases at 1 bar, of rigid rotors with unscaled harmonic vibrations, each in one conformer. The entropy of modes under about 100 cm⁻¹ is damped by Grimme's formula. All the methods share these terms.", "rates": "Transition-state theory from the free reactants over each saddle, with Eckart's tunnelling. That is in series with their meeting, as hard spheres 5 Å across, and with the products' parting, by detailed balance with such a meeting (or for a single product, with its falling apart at kT/h). They're forward rates, in the limit of high pressure, with any complex in a steady state. An error of 10 kJ/mol changes one eightfold at 300 °C. The shared entropies' error can be tenfold too, and isn't in the spread."}, "known_errors": ["Against measurements on small molecules, ωB97M-V missed three of our five marks. Its reaction enthalpies are off by 7 kJ/mol on average (8%) in 27 cases with no transition metal, which passed, and by 20 (24%) in 14 with one, which missed. Its 16 rates of abstraction are off threefold on average, which passed. Its 12 other rates are off twentyfold, and their changes between like cases by 106%, which missed. The worst are its only two of transition metals: Ti(NMe2)4 with NH3 is ten million times too slow, for no known reason, and Fe(CO)4 with H2, which changes spin, 20,000 times too fast. Its 20 activation energies are off by 7 kJ/mol (42%), which missed. In that order CCSD(T), which lacks that Ti case, is off by 6%, 16%, elevenfold, eightfold and 21%. Four more cases have no calculated rate. Nearly all the rates are of silanes and germanes, and none is of Mo, W, Ru, Rh or Ir, nor of an exchange between centres, a silylation, an addition to an oxo or a transfer of O.", "In 47 random cases with a rate, most of them small, a separate search from other random starts gave one over ten times higher in 1 (2%), by 300,000 times, and over ten times lower in 2.", "DFT refines only the potential's lowest saddle for a stage, unless that fails. "], "molecules": {"Pt(MeCp)(CH3)3": {"spin": "singlet", "reacting_bonds": ["Pt–C 2.05 Å, order 0.95"], "charges_e": ["Pt +0.49"], "dipole_D": 1.75, "symmetry_number": 1}, "Al(N(CH3)2)3": {"spin": "singlet", "reacting_bonds": ["Al–N 1.78 Å, order 1.11"], "charges_e": ["Al +0.58"], "dipole_D": 0.0, "symmetry_number": 6}, "Pt(N(CH3)2)(MeCp)(CH3)2": {"spin": "singlet", "reacting_bonds": ["Pt–N 2.03 Å, order 0.78"], "charges_e": ["Pt +0.53"], "dipole_D": 2.86, "symmetry_number": 1}, "Al(N(CH3)2)2(CH3)": {"spin": "singlet", "reacting_bonds": ["Al–C 1.95 Å, order 1.10"], "charges_e": ["Al +0.57"], "dipole_D": 0.17, "symmetry_number": 2}}, "reaction_enthalpy_at_298_K_kJ_mol": {"ωB97M-V": 101.4, "PW6B95-D3(BJ)": 101.6, "PBE0-D3(BJ)": 100.0, "r²SCAN-D4": 95.9, "range": "5.7 kJ/mol, 6% of their mean size", "signs": "agree"}, "of_which_zero_point_kJ_mol": -1.5, "reaction_entropy_at_298_K_J_mol_K": -3.4, "ωB97M-V_reaction_free_energy_at_1_bar_kJ_mol": {"100 °C": 102.1, "200 °C": 101.4, "300 °C": 100.6, "400 °C": 99.5}, "paths": [{"whole_spin": "singlet", "tries": 260, "path": "The lowest found. A lower one may exist.", "stages": [{"saddle_between": "the reactants' complex and an intermediate with both the old and the new bonds, by descents in DFT", "imaginary_mode_cm-1": "119i", "enthalpy_over_the_free_reactants_at_298_K_kJ_mol": {"ωB97M-V": 73.7, "PW6B95-D3(BJ)": 62.9, "PBE0-D3(BJ)": 70.0, "r²SCAN-D4": 65.2, "range": "10.8 kJ/mol, 16% of their mean size", "signs": "agree"}, "of_which_zero_point_kJ_mol": 6.6, "entropy_at_298_K_J_mol_K": -224.5, "parting": ["Pt–C 2.06 Å, order 0.87", "Al–N 1.84 Å, order 0.93"], "forming": ["Pt–N 2.88 Å, order 0.07", "Al–C 2.47 Å, order 0.25"], "charge_on_the_first_reactants_atoms_e": 0.12, "structure_Å": "Pt 0.00 0.00 0.00; C -0.95 -0.65 -1.66; H -0.39 -1.49 -2.09; H -1.97 -0.98 -1.41; H -1.01 0.15 -2.41; C 1.47 0.67 -1.27; H 1.33 1.71 -1.63; H 1.51 0.09 -2.20; H 2.47 0.52 -0.83; C -1.00 1.75 -0.27; H -0.82 2.35 0.63; H -2.07 1.52 -0.34; H -0.69 2.32 -1.15; C -1.69 0.43 3.32; H -1.11 0.75 4.20; H -2.64 0.00 3.68; H -1.94 1.33 2.74; C -0.92 -0.56 2.49; C 0.37 -1.04 2.71; H 1.03 -0.73 3.53; C 0.72 -1.95 1.67; H 1.66 -2.49 1.57; C -0.42 -2.12 0.84; H -0.53 -2.84 0.03; C -1.42 -1.19 1.29; H -2.46 -1.16 0.97; Al 2.32 2.58 0.05; C 0.44 4.83 0.33; H 0.71 5.91 0.30; H -0.59 4.75 -0.07; H 0.42 4.53 1.39; N 1.39 4.04 -0.42; C 1.49 4.50 -1.79; H 0.52 4.40 -2.33; H 2.24 3.91 -2.35; H 1.79 5.56 -1.86; C 3.02 0.77 1.95; H 2.75 0.10 2.78; H 3.37 0.13 1.13; H 3.88 1.38 2.28; N 1.88 1.57 1.52; C 1.29 2.25 2.67; H 0.33 2.72 2.39; H 1.94 3.03 3.10; H 1.07 1.53 3.47; C 4.65 3.94 -0.74; H 5.00 4.08 -1.78; H 3.95 4.75 -0.50; H 5.54 4.06 -0.08; N 4.02 2.65 -0.55; C 4.95 1.58 -0.82; H 5.37 1.65 -1.85; H 5.80 1.57 -0.12; H 4.47 0.59 -0.75"}, {"imaginary_mode_cm-1": "93i", "enthalpy_over_the_free_reactants_at_298_K_kJ_mol": {"ωB97M-V": 37.2, "PW6B95-D3(BJ)": 28.4, "PBE0-D3(BJ)": 31.2, "r²SCAN-D4": 22.9, "range": "14.3 kJ/mol, 48% of their mean size", "signs": "agree"}, "of_which_zero_point_kJ_mol": 6.9, "entropy_at_298_K_J_mol_K": -236.9, "parting": ["Pt–C 2.85 Å, order 0.19", "Al–N 1.97 Å, order 0.60"], "forming": ["Pt–N 2.11 Å, order 0.43", "Al–C 2.00 Å, order 1.03"], "charge_on_the_first_reactants_atoms_e": 0.19, "structure_Å": "Pt 0.00 0.00 0.00; C -0.76 -1.85 0.39; H -1.51 -2.15 -0.35; H 0.08 -2.56 0.38; H -1.22 -1.82 1.39; C -1.89 0.50 -0.50; H -2.54 0.50 0.39; H -2.27 -0.22 -1.23; H -1.88 1.50 -0.95; C 2.48 -1.39 0.08; H 3.51 -1.22 0.46; H 2.37 -2.48 -0.07; H 1.85 -1.15 0.95; C 1.15 -0.61 3.54; H 0.75 -1.55 3.13; H 0.61 -0.40 4.47; H 2.21 -0.77 3.79; C 0.99 0.51 2.56; C -0.29 0.89 1.93; H -1.25 0.70 2.40; C 0.00 2.07 1.11; H -0.74 2.71 0.62; C 1.38 2.21 1.05; H 1.92 2.93 0.43; C 1.98 1.29 1.99; H 3.05 1.18 2.17; Al 2.43 -0.53 -1.72; C 4.14 1.56 -0.82; H 5.15 1.54 -1.27; H 4.15 0.89 0.05; H 4.00 2.60 -0.44; N 3.10 1.18 -1.75; C 3.10 2.08 -2.89; H 2.77 3.10 -2.61; H 4.11 2.19 -3.34; H 2.44 1.72 -3.69; C -0.01 -1.69 -2.56; H 0.34 -2.54 -1.96; H -1.12 -1.72 -2.59; H 0.37 -1.83 -3.59; N 0.48 -0.43 -2.01; C 0.07 0.66 -2.89; H 0.39 1.63 -2.47; H -1.02 0.68 -3.03; H 0.53 0.54 -3.88; C 3.00 -3.06 -3.02; H 2.46 -3.43 -2.14; H 2.45 -3.41 -3.92; H 3.98 -3.59 -3.03; N 3.16 -1.63 -2.97; C 3.98 -1.16 -4.07; H 4.98 -1.65 -4.08; H 4.16 -0.07 -3.98; H 3.52 -1.35 -5.06"}], "lowest_complexes_found": [{"what": "an intermediate with both the old and the new bonds", "enthalpy_over_the_free_reactants_at_298_K_kJ_mol": {"ωB97M-V": -22.3, "PW6B95-D3(BJ)": -20.0, "PBE0-D3(BJ)": -27.7, "r²SCAN-D4": -27.9, "range": "7.9 kJ/mol, 32% of their mean size", "signs": "agree"}, "entropy_at_298_K_J_mol_K": -218.1, "parting": ["Pt–C 2.45 Å, order 0.20", "Al–N 1.89 Å, order 0.74"], "forming": ["Pt–N 2.27 Å, order 0.28", "Al–C 2.06 Å, order 1.00"], "other_bonds_between_the_two": ["Pt–Al 2.52 Å, order 0.18", "Pt–N 2.30 Å, order 0.27"], "charge_on_the_first_reactants_atoms_e": 0.02}, {"what": "the reactants' complex", "enthalpy_over_the_free_reactants_at_298_K_kJ_mol": {"ωB97M-V": -32.7, "PW6B95-D3(BJ)": -30.6, "PBE0-D3(BJ)": -31.5, "r²SCAN-D4": -27.5, "range": "5.2 kJ/mol, 17% of their mean size", "signs": "agree"}, "entropy_at_298_K_J_mol_K": -190.7, "parting": ["Pt–C 2.05 Å, order 0.96", "Al–N 1.78 Å, order 1.12"], "forming": ["Pt–N 4.68 Å, order 0.00", "Al–C 3.96 Å, order 0.00"], "charge_on_the_first_reactants_atoms_e": 0.0}]}], "rates": {"°C": [100, 200, 300, 400], "log10_rate_constant_cm3_per_molecule_and_s": {"ωB97M-V": [-28.4, -26.1, -24.4, -23.3], "PW6B95-D3(BJ)": [-26.9, -24.9, -23.5, -22.5], "PBE0-D3(BJ)": [-27.9, -25.6, -24.1, -23.0], "r²SCAN-D4": [-27.3, -25.1, -23.7, -22.6], "range": [1.5, 1.2, 0.9, 0.8]}, "ωB97M-V_log10_chance_per_collision": [-18.8, -16.4, -14.9, -13.7], "ωB97M-V_limited_at_300_°C_by": "a saddle", "ωB97M-V_tunnelling_factor_at_the_highest_saddle": [1.0, 1.0, 1.0, 1.0]}, "run_times": ["search over shapes, conformers and spins, with the learned potential OrbMol-v2, 3 runs (26 to 31 atoms): 123 to 296 s each on 16 vCPUs (AMD EPYC).", "ωB97X-D3(BJ) relaxations and vibrations, and single points in four functionals, in PySCF, 2 runs (23 to 26 atoms): 1,244 to 2,424 s each on 8 vCPUs (Intel Xeon).", "ωB97X-D3(BJ) relaxations and vibrations, and single points in four functionals, in PySCF, 2 runs (28 to 31 atoms): 1,302 to 3,138 s each on 16 vCPUs (AMD EPYC).", "search over shapes, conformers and spins, with the learned potential OrbMol-v2 (23 atoms): 64 s on 4 vCPUs (Intel Xeon).", "search for a reaction's path, with the learned potential OrbMol-v2 (54 atoms): 8,765 s on 16 vCPUs (AMD EPYC).", "a saddle search in PySCF, with no result as it passed its time limit: 60,004 s on 32 vCPUs (Intel Xeon).", "ωB97X-D3(BJ) saddle search and vibrations, and single points in four functionals, in PySCF (54 atoms): 31,946 s on 60 vCPUs (Intel Xeon).", "ωB97X-D3(BJ) saddle search and vibrations, and single points in four functionals, in PySCF (54 atoms): 26,998 s on 32 vCPUs (AMD EPYC).", "ωB97X-D3(BJ) relaxation of a complex, its vibrations, and single points in four functionals, in PySCF, 2 runs (54 atoms): 27,564 to 33,657 s each on 32 vCPUs (AMD EPYC).", "search for a reaction's path, with the learned potential OrbMol-v2 (54 atoms): 6,476 s on 32 vCPUs (AMD EPYC)."]}